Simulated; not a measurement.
{"formula": "CaNi2In9", "space_group": "P6/mmm", "property": "plasma frequency and Fermi velocity", "method": {"name": "r²SCAN", "program": "The DFT code and BoltzTraP2 26.3.1", "known_error": "In our tests on 28 metals, its plasma frequencies missed the measured ones by 13% in the median and were mostly too high, most of all in the magnets Fe and FeSn, at 1.7 and 2.6 times the measured."}, "notes": ["BoltzTraP2 interpolated the bands from 192 irreducible k-points. The sums over the Fermi surface are at 300 K, without spin–orbit coupling. The plasma frequency is Drude's, unscreened. All electrons are taken to have one mean free path λ, which isn't calculated. Correlations that make electrons heavier are left out."], "structure": {"cell": {"a": 8.725, "c": 4.239}, "sites": [["Ca", "1a", 0, 0, 0], ["Ni", "2c", "1/3", "2/3", 0], ["In", "3f", 0.5, 0, 0], ["In", "6m", 0.2053, 0.4106, 0.5]], "relaxed_in": "r²SCAN", "starting_structure": "a guess, made by putting other elements into a structure that a learned potential had relaxed, and scaling its cell"}, "values": {"plasma_frequency_eV": 4.37, "rms_fermi_velocity_1e5_m_per_s": 6.46, "resistivity_times_mean_free_path_1e-16_ohm_m2": 17.9, "lowest_plasma_frequency_eV": 4.31, "highest_plasma_frequency_eV": 4.49, "resistivity_times_mean_free_path_along_best_axis_1e-16_ohm_m2": 17.1, "resistivity_times_mean_free_path_along_worst_axis_1e-16_ohm_m2": 18.3}, "ground_state": {"method": "r²SCAN", "program": "dft", "energy_above_hull_meV_per_atom": 71, "magnetic_order": "none"}, "notes_on_the_results": {"notes": ["The plasma frequency is 4.31 eV in the ab plane and 4.49 along c, with a root mean square of 4.37. On their own k-mesh, these sums have 0.41 states per eV and atom at the Fermi level.", "The resistivity times λ is 18.3 × 10⁻¹⁶ Ω m² in the ab plane and 17.1 along c, with a harmonic mean of 17.9."]}, "run_times": {"this_property": ["r²SCAN single point with band energies (12 atoms, 225 k-points, bands at 36 k-points): 28 s on 4 vCPUs (AMD EPYC).", "r²SCAN single point with band energies, 4 runs (12 atoms, 225 k-points): from 10 s (bands at 90 k-points) to 23 s (bands at 320 k-points) on 16 vCPUs (AMD EPYC), summing to 63 s.", "BoltzTraP2, band interpolation and Boltzmann transport, 3 runs (12 atoms): from 6 s (9 bands, 36 irreducible k-points) to 9 s (8 bands, 192 irreducible k-points) on 4 vCPUs (AMD EPYC), summing to 21 s.", "Together these used 20 vCPU-minutes."]}}